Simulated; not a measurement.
{"series": "Ordered monolayers: R = ethyl; bare Co(0001); 3.81 molecules per nm²", "what_changes": "the head", "about": "These values are gathered from the members' own records, and the series may have further members that aren't given here. A pair of members is compared in the methods that have both. The methods disagree on it if two put it in opposite orders, each by more than any stated margin, and it's otherwise too close to tell if one is within that margin. Signs are counted likewise. A percentage is null where the mean size is within the margin. Agreement between methods doesn't show that they're right.", "quantities": [{"quantity": "the energy of the equation, per molecule, in eV", "methods_and_checks": ["Plane-wave PAW DFT in VASP 6.6.1, at 0 K with no vibrations. rev-vdW-DF2 relaxed the structures, and r²SCAN+rVV10, optB88-vdW and BEEF-vdW are single points on those. These calculations missed our marks against measured monolayers, as their changes of work function are off by 69 to 87%, mostly too negative, and their energies are unchecked. A second, harder search of 55 random layers found a packing over 0.1 eV lower for 3 of them, by up to 0.3 eV (16%). It moved their changes of work function, which depend strongly on the packing, by about 0.14 eV (12%) on average, and by up to 1.6 eV."], "members": [{"member": "R–COOH → RCOO* + ½ H₂", "rev-vdW-DF2": -1.13, "r²SCAN+rVV10": -1.19, "optB88-vdW": -1.28, "BEEF-vdW": -0.8}, {"member": "R–PO(OH)₂ → RPO₃H* + ½ H₂", "rev-vdW-DF2": -1.78, "r²SCAN+rVV10": -1.97, "optB88-vdW": -1.94, "BEEF-vdW": -1.2}, {"member": "R–SH → RS* + ½ H₂", "rev-vdW-DF2": -1.81, "r²SCAN+rVV10": -1.82, "optB88-vdW": -1.78, "BEEF-vdW": -1.28}], "agreement": {"margin": 0.1, "all methods": {"on_each_member's_sign": {"agree": 3, "disagree": 0}, "on_each_pair's_order": {"agree": 2, "disagree": 0, "too_close_to_tell": 1}}, "r²SCAN+rVV10 against rev-vdW-DF2": {"on_each_member's_sign": {"agree": 3, "disagree": 0}, "on_each_pair's_order": {"agree": 2, "disagree": 0, "too_close_to_tell": 1}, "mean_difference": -0.0867, "mean_absolute_difference_as_percent_of_the_mean_size": 5.5, "mean_absolute_difference_in_changes_between_members_as_percent_of_their_mean_size": 26.5}, "optB88-vdW against rev-vdW-DF2": {"on_each_member's_sign": {"agree": 3, "disagree": 0}, "on_each_pair's_order": {"agree": 2, "disagree": 0, "too_close_to_tell": 1}, "mean_difference": -0.0933, "mean_absolute_difference_as_percent_of_the_mean_size": 7.2, "mean_absolute_difference_in_changes_between_members_as_percent_of_their_mean_size": 27.9}, "BEEF-vdW against rev-vdW-DF2": {"on_each_member's_sign": {"agree": 3, "disagree": 0}, "on_each_pair's_order": {"agree": 2, "disagree": 0, "too_close_to_tell": 1}, "mean_difference": 0.48, "mean_absolute_difference_as_percent_of_the_mean_size": 30.5, "mean_absolute_difference_in_changes_between_members_as_percent_of_their_mean_size": 36.8}}}, {"quantity": "the change of work function, in eV", "methods_and_checks": ["Plane-wave PAW DFT in VASP 6.6.1, at 0 K with no vibrations. rev-vdW-DF2 relaxed the structures, and r²SCAN+rVV10, optB88-vdW and BEEF-vdW are single points on those. These calculations missed our marks against measured monolayers, as their changes of work function are off by 69 to 87%, mostly too negative, and their energies are unchecked. A second, harder search of 55 random layers found a packing over 0.1 eV lower for 3 of them, by up to 0.3 eV (16%). It moved their changes of work function, which depend strongly on the packing, by about 0.14 eV (12%) on average, and by up to 1.6 eV."], "members": [{"member": "R–COOH → RCOO* + ½ H₂", "rev-vdW-DF2": -1.44, "r²SCAN+rVV10": -1.5, "optB88-vdW": -1.36, "BEEF-vdW": -1.26}, {"member": "R–PO(OH)₂ → RPO₃H* + ½ H₂", "rev-vdW-DF2": -1.57, "r²SCAN+rVV10": -1.65, "optB88-vdW": -1.51, "BEEF-vdW": -1.41}, {"member": "R–SH → RS* + ½ H₂", "rev-vdW-DF2": -1.89, "r²SCAN+rVV10": -2.02, "optB88-vdW": -1.82, "BEEF-vdW": -1.68}], "agreement": {"margin": 0.3, "all methods": {"on_each_member's_sign": {"agree": 3, "disagree": 0}, "on_each_pair's_order": {"agree": 1, "disagree": 0, "too_close_to_tell": 2}}, "r²SCAN+rVV10 against rev-vdW-DF2": {"on_each_member's_sign": {"agree": 3, "disagree": 0}, "on_each_pair's_order": {"agree": 2, "disagree": 0, "too_close_to_tell": 1}, "mean_difference": -0.09, "mean_absolute_difference_as_percent_of_the_mean_size": 5.5, "mean_absolute_difference_in_changes_between_members_as_percent_of_their_mean_size": null}, "optB88-vdW against rev-vdW-DF2": {"on_each_member's_sign": {"agree": 3, "disagree": 0}, "on_each_pair's_order": {"agree": 2, "disagree": 0, "too_close_to_tell": 1}, "mean_difference": 0.07, "mean_absolute_difference_as_percent_of_the_mean_size": 4.3, "mean_absolute_difference_in_changes_between_members_as_percent_of_their_mean_size": null}, "BEEF-vdW against rev-vdW-DF2": {"on_each_member's_sign": {"agree": 3, "disagree": 0}, "on_each_pair's_order": {"agree": 1, "disagree": 0, "too_close_to_tell": 2}, "mean_difference": 0.183, "mean_absolute_difference_as_percent_of_the_mean_size": 11.2, "mean_absolute_difference_in_changes_between_members_as_percent_of_their_mean_size": null}}}]}